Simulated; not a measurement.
{"material": "amorphous Si₃₄Y₂₈Ta₂₇Al₁₁ oxide", "family": "silicate, aluminate and oxynitride glasses", "design": {"Al": 11, "Mg": 0, "Sr": 0, "La": 0, "Y": 28, "Sc": 0, "Ta": 27, "Ti": 0, "nitrogen": 0}, "nominal_atomic_percent": {"Si": 11.56, "Y": 9.52, "Ta": 9.18, "Al": 3.74, "O": 65.99}, "method": "One small cell of this glass, which a learned potential quenched from the melt. r²SCAN in the DFT code relaxed the atoms without spin, in a cell whose volume the potential had set, and HSE06 was run on the result. A gap lies between a cell's highest filled and lowest empty levels at Γ, so tail and defect states count. The formation energy is from the elements' crystals and O₂ and N₂ molecules, with no correction. The quench is many orders of magnitude faster than any real melt's, and the glass has no hydrogen or pores, so a deposited film may be denser or lighter. This composition may crystallise or unmix when it is really melted.", "check_against_measurements": "None of these values has been checked against measurements.", "atoms_in_the_cell": {"Al": 3, "O": 53, "Si": 9, "Ta": 8, "Y": 7}, "shows_crystalline_order": false, "formation_energy_ev_per_atom": -3.188, "r2scan_gap_ev": 3.708, "hse06_gap_ev": 4.873, "relaxation": {"converged": true, "steps": 9, "energy_change_ev": -0.203, "largest_force_left_ev_per_angstrom": 0.031}, "structure_from_the_learned_potential": {"cubic_cell_side_angstrom": 10.366, "positions_angstrom": {"Al": [[8.291, 8.79, 6.132], [9.946, 4.383, 3.349], [4.753, 4.441, 5.574]], "O": [[6.619, 8.88, 5.28], [2.444, 8.0, 2.513], [0.668, 2.984, 3.454], [3.74, 9.734, 9.709], [8.218, 3.95, 3.463], [1.721, 3.425, 7.194], [10.208, 4.55, 1.449], [10.024, 4.816, 5.29], [1.664, 7.438, 5.175], [4.958, 7.499, 0.218], [2.222, 0.484, 1.821], [0.02, 6.21, 3.415], [9.301, 8.495, 4.362], [2.397, 9.779, 7.386], [3.356, 2.698, 2.896], [8.573, 0.19, 6.11], [5.14, 10.168, 3.294], [7.987, 4.706, 0.197], [7.289, 7.053, 3.003], [10.293, 4.268, 9.156], [3.352, 5.073, 4.74], [8.105, 6.85, 5.671], [0.098, 0.316, 3.716], [5.979, 10.321, 0.953], [5.593, 3.872, 4.093], [3.238, 1.712, 8.505], [4.369, 3.287, 6.747], [8.533, 10.153, 9.943], [10.088, 8.48, 6.656], [7.413, 8.08, 7.746], [0.505, 6.093, 7.128], [0.053, 0.762, 8.416], [2.487, 5.464, 2.419], [2.485, 0.767, 4.917], [5.011, 10.25, 7.573], [9.774, 8.87, 1.752], [7.894, 1.647, 8.152], [8.359, 4.798, 7.502], [4.312, 7.976, 4.819], [7.178, 2.35, 5.451], [5.841, 5.813, 5.993], [10.323, 7.975, 9.883], [2.279, 6.667, 10.121], [3.591, 7.05, 7.911], [9.225, 2.3, 0.036], [6.598, 1.963, 2.786], [9.681, 2.483, 6.423], [3.478, 4.33, 8.995], [4.849, 4.7, 1.014], [4.911, 6.299, 3.187], [7.88, 10.163, 2.903], [5.993, 5.849, 8.878], [7.724, 7.901, 0.234]], "Si": [[7.02, 3.02, 3.933], [9.107, 1.175, 9.222], [8.238, 1.716, 6.539], [6.43, 0.379, 2.454], [3.55, 0.134, 8.317], [9.367, 9.604, 3.185], [9.096, 8.739, 0.228], [9.391, 3.95, 0.143], [3.204, 3.204, 7.863]], "Ta": [[4.033, 4.422, 2.653], [2.985, 6.878, 3.949], [1.784, 1.498, 3.296], [7.147, 6.176, 7.449], [6.261, 7.201, 4.486], [3.977, 6.15, 9.442], [10.181, 6.814, 5.268], [10.333, 4.241, 7.214]], "Y": [[4.515, 10.05, 5.42], [3.801, 9.42, 1.465], [0.581, 0.32, 6.338], [6.681, 6.124, 1.047], [0.821, 6.676, 1.363], [1.424, 7.807, 8.173], [6.158, 9.164, 9.426]]}}, "structure_relaxed_by_dft": {"cubic_cell_side_angstrom": 10.366, "positions_angstrom": {"Al": [[8.299, 8.781, 6.157], [9.939, 4.381, 3.345], [4.769, 4.438, 5.597]], "O": [[6.636, 8.896, 5.269], [2.482, 7.98, 2.518], [0.653, 2.985, 3.458], [3.741, 9.73, 9.695], [8.208, 3.946, 3.483], [1.756, 3.487, 7.175], [10.205, 4.558, 1.423], [10.07, 4.837, 5.27], [1.686, 7.351, 5.181], [4.952, 7.491, 0.211], [2.167, 0.476, 1.816], [10.32, 6.228, 3.389], [9.337, 8.512, 4.377], [2.39, 9.754, 7.384], [3.309, 2.675, 2.832], [8.585, 0.186, 6.159], [5.127, 10.202, 3.281], [7.99, 4.774, 0.152], [7.347, 7.102, 3.01], [10.263, 4.204, 9.119], [3.388, 5.052, 4.736], [8.109, 6.855, 5.675], [0.073, 0.337, 3.667], [5.964, 10.34, 0.946], [5.59, 3.839, 4.112], [3.184, 1.699, 8.474], [4.389, 3.269, 6.761], [8.551, 10.159, 9.938], [10.105, 8.501, 6.677], [7.441, 8.073, 7.75], [0.446, 6.108, 7.143], [0.055, 0.821, 8.435], [2.536, 5.469, 2.456], [2.482, 0.777, 4.912], [4.986, 10.265, 7.549], [9.778, 8.862, 1.744], [7.889, 1.675, 8.162], [8.372, 4.812, 7.474], [4.34, 7.964, 4.846], [7.172, 2.313, 5.455], [5.882, 5.788, 5.994], [10.292, 7.943, 9.883], [2.26, 6.669, 10.096], [3.58, 7.045, 7.906], [9.181, 2.316, 0.068], [6.619, 1.956, 2.777], [9.667, 2.489, 6.414], [3.49, 4.332, 8.991], [4.867, 4.67, 1.074], [4.962, 6.311, 3.206], [7.865, 10.129, 2.891], [5.954, 5.858, 8.839], [7.698, 7.918, 0.24]], "Si": [[7.024, 2.998, 3.944], [9.1, 1.206, 9.24], [8.234, 1.713, 6.554], [6.434, 0.376, 2.445], [3.539, 0.129, 8.303], [9.362, 9.592, 3.174], [9.082, 8.74, 0.226], [9.362, 3.965, 0.131], [3.219, 3.202, 7.872]], "Ta": [[4.052, 4.367, 2.691], [3.046, 6.866, 3.942], [1.745, 1.489, 3.295], [7.158, 6.165, 7.471], [6.33, 7.192, 4.485], [3.957, 6.158, 9.432], [10.193, 6.815, 5.249], [10.36, 4.229, 7.206]], "Y": [[4.502, 10.049, 5.401], [3.783, 9.483, 1.467], [0.568, 0.33, 6.376], [6.651, 6.133, 1.088], [0.831, 6.684, 1.364], [1.406, 7.796, 8.192], [6.144, 9.159, 9.438]]}}, "run_times": ["a learned potential's quench at 7 K/ps in LAMMPS, 4 melts to a run, 4 runs (400 to 402 atoms): 4,019 to 4,699 s each on 4 vCPUs (AMD EPYC).", "a learned potential's quench of 6 small cells in LAMMPS (79 atoms): 292 s on 4 vCPUs (AMD EPYC).", "r²SCAN relaxation, 6 runs (79 to 82 atoms): 49 to 76 s each on 16 vCPUs (AMD EPYC, Intel Xeon).", "r²SCAN single point, 6 runs (79 to 82 atoms): 7 to 12 s each on 16 vCPUs (AMD EPYC).", "HSE06 single point, 6 runs (79 to 82 atoms): 16 to 39 s each on 16 vCPUs (AMD EPYC, Intel Xeon)."]}